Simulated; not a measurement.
{"formula": "Fr5AuPoO2", "space_group": "P4/mmm", "property": "Bader charges", "method": {"name": "r²SCAN+rVV10, with Bader's analysis of the density", "program": "our DFT code", "known_error": "In our tests on over 100 crystals, our DFT code's and VASP's mean charges of an element differed by 0.01 e in the median, and by about 0.3 e at most, in perchlorates, where our DFT code's match a calculation with all the electrons."}, "notes": ["A Bader charge is not an oxidation state: in a salt it's usually smaller, and in an alloy it also counts how the atoms share the space.", "Our own script averages the atoms' charges, and gives any maximum of the density on a bond between two like atoms of a non-metal or metalloid to those atoms.", "The values leave out spin–orbit coupling.", "The remaining notes are on the crystal's structure and ground state.", "Nearly all the compounds of Fr and Po from which the hull is built are copies of like elements' compounds, so a missing competing phase is likelier than usual."], "caution": "The crystal's structure or ground state is in some doubt; see the notes after the results.", "structure": {"cell": {"a": 6.083, "c": 9.88}, "sites": [["Fr", "1a", 0, 0, 0], ["Fr", "4i", 0, 0.5, 0.2759], ["Au", "1b", 0, 0, 0.5], ["Po", "1c", 0.5, 0.5, 0], ["O", "2g", 0, 0, 0.2971]], "relaxed_in": "r²SCAN+rVV10", "starting_structure": "a guess, made by putting other elements into another crystal's structure, with its cell estimated from like compounds, by learned potentials and a fit to DFT's volumes"}, "values": {"mean_charges_e": {"Fr": 0.76, "Au": 0.05, "Po": -1.37, "O": -1.24}, "mean_basin_volumes_Å3": {"Fr": 43.0, "Au": 34.8, "Po": 65.3, "O": 16.1}}, "ground_state": {"method": "r²SCAN+rVV10", "program": "our DFT code", "energy_above_hull_meV_per_atom": 0, "magnetic_order": "none"}, "notes_on_the_results": {"notes": ["The basins leave out 5% of the cell, where the density is under 0.001 electrons per bohr³.", "The remaining notes are on the crystal's structure and ground state.", "In our tests on compounds of Rh, Ir, Pd, Pt or Au with oxygen or a halogen, so narrow a gap in r²SCAN+rVV10 was typically 45 to 65% narrower than HSE06's, which may itself be too wide."]}, "run_times": {"this_property": ["Our DFT code, r²SCAN+rVV10 single point with Bader charges (9 atoms, 100 k-points): 59 s on 4 vCPUs (Intel Xeon)."]}}